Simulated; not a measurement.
{"series": "Wet etching by HF with H₃O⁺, with 3 further water molecules: Si(SiH₃)–SiH₃, with OH or F on the centre", "what_changes": "the number of F groups on the centre", "about": "These values are gathered from the members' own records, and the series may have further members that aren't given here. A pair of members is compared in the methods that have both. The methods disagree on it if two put it in opposite orders, each by more than any stated margin, and it's otherwise too close to tell if one is within that margin. Signs are counted likewise. A percentage is null where the mean size is within the margin. Agreement between methods doesn't show that they're right.", "quantities": [{"quantity": "the free-energy barrier at 25 °C, in kJ/mol, as the largest rise from the separate reactants, their complex or an intermediate", "methods_and_checks": ["Each cluster is a free molecule, whose name gives the bond that breaks after a dash, or as atoms 1 and 2 of its SMILES, and one step's rate isn't a film's etch rate. The functionals' values are def2-TZVPD single points by PySCF 2.15.1, in SMD water unless another continuum is named, on B3LYP-D4's structures, which a learned potential proposed, and with B3LYP-D4's vibrations. Any CCSD(T) is Psi4 1.11's DLPNO, with MP2's correction to the basis limit and ωB97M-V's solvation. The separate reactants are the cluster alone, and the etchant with its waters, each at 1 mol/L but for water, which is pure. Every method's barrier is along the path whose top is the lowest found by ωB97M-V, though it may start from a minimum beside that path, and every method's highest free energy is on that same path, which needn't be the lowest by the other methods. These calculations missed their check against measurements. ωB97M-V's barriers are 13 kJ/mol (17%) off on average for molecules in water, and order 49 of 53 clearly different pairs rightly, but its differences are about as far off as the measured ones are large. Against films' etch rates it's 27 kJ/mol (30%) off for Si, Ge and their compounds, and 44 (54%) too low for metals' oxides. It orders only 24 of 35 clear pairs of films rightly, and wrongly makes nitride faster than silica in dilute HF, and Ge slower than Si in H₂O₂.", "The etchant's parts start together, and the cost of bringing them together from a dilute bath is left out."], "members": [{"member": "Si(SiH₃)(OH)₂–SiH₃", "note": "Associative. Its zero leaves out the coming together of HF and H₃O⁺ from a dilute bath, whose free energy is +21 kJ/mol by ωB97M-V at 1 mol/L, from three waters round each.", "ωB97M-V": 87.6, "PBE0-D3(BJ)": 95.4, "r²SCAN-D4": 91.8, "LC-ωPBE-D3(BJ)": 111.2, "ωB97M-V in C-PCM": 113.0}, {"member": "Si(SiH₃)F₂–SiH₃", "note": "Associative. Its zero leaves out the coming together of HF and H₃O⁺ from a dilute bath, whose free energy is +21 kJ/mol by ωB97M-V at 1 mol/L, from three waters round each.", "ωB97M-V": 107.1, "PBE0-D3(BJ)": 114.3, "r²SCAN-D4": 107.7, "LC-ωPBE-D3(BJ)": 125.5, "CCSD(T)": 119.3, "ωB97M-V in C-PCM": 141.4}], "agreement": {"margin": 4.0, "all methods": {"on_each_member's_sign": {"agree": 2, "disagree": 0}, "on_each_pair's_order": {"agree": 1, "disagree": 0}}, "PBE0-D3(BJ) against ωB97M-V": {"on_each_member's_sign": {"agree": 2, "disagree": 0}, "on_each_pair's_order": {"agree": 1, "disagree": 0}, "mean_difference": 7.5, "mean_absolute_difference_as_percent_of_the_mean_size": 7.7, "mean_absolute_difference_in_changes_between_members_as_percent_of_their_mean_size": 3.1}, "r²SCAN-D4 against ωB97M-V": {"on_each_member's_sign": {"agree": 2, "disagree": 0}, "on_each_pair's_order": {"agree": 1, "disagree": 0}, "mean_difference": 2.4, "mean_absolute_difference_as_percent_of_the_mean_size": 2.5, "mean_absolute_difference_in_changes_between_members_as_percent_of_their_mean_size": 18.5}, "LC-ωPBE-D3(BJ) against ωB97M-V": {"on_each_member's_sign": {"agree": 2, "disagree": 0}, "on_each_pair's_order": {"agree": 1, "disagree": 0}, "mean_difference": 21.0, "mean_absolute_difference_as_percent_of_the_mean_size": 21.6, "mean_absolute_difference_in_changes_between_members_as_percent_of_their_mean_size": 26.7}, "ωB97M-V in C-PCM against ωB97M-V": {"on_each_member's_sign": {"agree": 2, "disagree": 0}, "on_each_pair's_order": {"agree": 1, "disagree": 0}, "mean_difference": 29.9, "mean_absolute_difference_as_percent_of_the_mean_size": 30.7, "mean_absolute_difference_in_changes_between_members_as_percent_of_their_mean_size": 45.6}}}, {"quantity": "the path's highest free energy above the separate reactants at 25 °C, in kJ/mol", "methods_and_checks": ["Each cluster is a free molecule, whose name gives the bond that breaks after a dash, or as atoms 1 and 2 of its SMILES, and one step's rate isn't a film's etch rate. The functionals' values are def2-TZVPD single points by PySCF 2.15.1, in SMD water unless another continuum is named, on B3LYP-D4's structures, which a learned potential proposed, and with B3LYP-D4's vibrations. Any CCSD(T) is Psi4 1.11's DLPNO, with MP2's correction to the basis limit and ωB97M-V's solvation. The separate reactants are the cluster alone, and the etchant with its waters, each at 1 mol/L but for water, which is pure. Every method's barrier is along the path whose top is the lowest found by ωB97M-V, though it may start from a minimum beside that path, and every method's highest free energy is on that same path, which needn't be the lowest by the other methods. These calculations missed their check against measurements. ωB97M-V's barriers are 13 kJ/mol (17%) off on average for molecules in water, and order 49 of 53 clearly different pairs rightly, but its differences are about as far off as the measured ones are large. Against films' etch rates it's 27 kJ/mol (30%) off for Si, Ge and their compounds, and 44 (54%) too low for metals' oxides. It orders only 24 of 35 clear pairs of films rightly, and wrongly makes nitride faster than silica in dilute HF, and Ge slower than Si in H₂O₂.", "The etchant's parts start together, and the cost of bringing them together from a dilute bath is left out."], "members": [{"member": "Si(SiH₃)(OH)₂–SiH₃", "ωB97M-V": 87.6, "PBE0-D3(BJ)": 95.4, "r²SCAN-D4": 91.8, "LC-ωPBE-D3(BJ)": 111.2, "ωB97M-V in C-PCM": 113.0}, {"member": "Si(SiH₃)F₂–SiH₃", "ωB97M-V": 107.1, "PBE0-D3(BJ)": 114.3, "r²SCAN-D4": 107.7, "LC-ωPBE-D3(BJ)": 125.5, "CCSD(T)": 119.3, "ωB97M-V in C-PCM": 141.4}], "agreement": {"margin": 4.0, "all methods": {"on_each_member's_sign": {"agree": 2, "disagree": 0}, "on_each_pair's_order": {"agree": 1, "disagree": 0}}, "PBE0-D3(BJ) against ωB97M-V": {"on_each_member's_sign": {"agree": 2, "disagree": 0}, "on_each_pair's_order": {"agree": 1, "disagree": 0}, "mean_difference": 7.5, "mean_absolute_difference_as_percent_of_the_mean_size": 7.7, "mean_absolute_difference_in_changes_between_members_as_percent_of_their_mean_size": 3.1}, "r²SCAN-D4 against ωB97M-V": {"on_each_member's_sign": {"agree": 2, "disagree": 0}, "on_each_pair's_order": {"agree": 1, "disagree": 0}, "mean_difference": 2.4, "mean_absolute_difference_as_percent_of_the_mean_size": 2.5, "mean_absolute_difference_in_changes_between_members_as_percent_of_their_mean_size": 18.5}, "LC-ωPBE-D3(BJ) against ωB97M-V": {"on_each_member's_sign": {"agree": 2, "disagree": 0}, "on_each_pair's_order": {"agree": 1, "disagree": 0}, "mean_difference": 21.0, "mean_absolute_difference_as_percent_of_the_mean_size": 21.6, "mean_absolute_difference_in_changes_between_members_as_percent_of_their_mean_size": 26.7}, "ωB97M-V in C-PCM against ωB97M-V": {"on_each_member's_sign": {"agree": 2, "disagree": 0}, "on_each_pair's_order": {"agree": 1, "disagree": 0}, "mean_difference": 29.9, "mean_absolute_difference_as_percent_of_the_mean_size": 30.7, "mean_absolute_difference_in_changes_between_members_as_percent_of_their_mean_size": 45.6}}}]}